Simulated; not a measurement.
{"material": "C2/c Ba₂ZnO₃(010) on R3m GeTe(11-20)", "family": "junctions of semiconductors and insulators", "design": {"substrate": "GeTe", "film": "Ba2ZnO3", "fit": 1}, "method": "One abrupt interface between two stoichiometric slabs in vacuum, at 0 K, with the film strained to the substrate. Indices are on the axes of each space group's standard setting. Each crystal was relaxed beforehand in r²SCAN+rVV10 in VASP. The learned potential PET-MAD ranked its faces and endings, and with D3 chose the arrangement, and but for magnetic metals and some other magnets set the film's thinning and inner displacements and each slab's far face, which DFT holds as they are. r²SCAN+rVV10 in our DFT code (PAW, 480 eV, dipole correction) relaxed up to 6 Å on each side of the interface, and the same atoms of each slab alone, for up to three pairs of endings. The values are those of the pair with the highest work of separation less the cost of its two cuts, which is the potential's less what the bare slabs gain in DFT. Band edges are those of the unstrained bulk crystals in HSE06, plus any spin–orbit shift, lined up by the atoms' potentials in each slab's middle, and followed to the interface along any field there. The spin–orbit shifts of GeTe are HSE06's own, on that build. They're how far the whole zone's edges move, against the mean potential, when the coupling is turned on. The spin–orbit shifts of Ba₂ZnO₃ are from r²SCAN in VASP.", "check_against_measurements": {"summary": "The valence offsets were compared with published measurements on 103 pairs, whatever face was measured, and the conduction offsets on 40, many of them derived from measured gaps. They were 0.91 and 0.93 eV off (root mean square). Half of the valence offsets were within 0.38 eV, but 19 missed by over 1 eV, and the worst by 3.9 eV. Sorted afterwards, those with a face that is said to be made neutral by a partly filled plane, or with a warning of a field, did no better than predicting no change, and those with a gap of over 6 eV were about 1.2 eV off. The work and the dipole are unchecked. About a fifth of the library was added after this comparison: most of its magnets, ordered alloys and semimetals, every crystal of over 24 atoms, and those with Pr, Nd or a noble gas.", "properties": {"valence offset": {"bar": "missed, with a mean error in a change of 0.92 eV, against a bar of 0.35 and 1.76 for predicting no change", "least_change_taken_as_resolved": "0.95 eV"}, "conduction offset": {"bar": "missed, with a mean error in a change of 0.70 eV, against a bar of 0.35 and 1.42 for predicting no change", "least_change_taken_as_resolved": "0.95 eV"}}}, "known_limit": "Our DFT code often warns that a k-mesh, which is shifted off Γ, lacks the crystal's symmetry. For 107 bulk crystals with that warning, the HSE06 gaps were within 0.1 eV of VASP's. Its effect on the slabs is untested.", "warnings": ["Nothing tests how far the two crystals would react in time, or whether this interface could be grown. Other faces, endings or oxygen contents can give very different values."], "caution": "Some of these results are doubtful; see the notes after them.", "substrate": {"formula": "GeTe", "space_group": "R3m", "lattice_lengths_A": [4.177, 4.177, 10.751], "face": "(11-20)", "cells_in_the_ending": 1, "outer_planes_before_relaxing": "GeTe, GeTe at 2.1 Å", "on_the_relaxed_bare_face": "each element's outermost atom lies at a depth of 0.0 Å for Te and 0.2 Å for Ge", "hse06_gap_eV": 0.6, "r2scan_rvv10_gap_without_spin_orbit_coupling_eV": 0.55, "spin_orbit_coupling_included": true, "bare_ionisation_energy_eV": 4.67, "bare_electron_affinity_eV": 4.07}, "film": {"formula": "Ba2ZnO3", "space_group": "C2/c", "lattice_lengths_A": [5.803, 11.328, 12.557], "face": "(010)", "cells_in_the_ending": 1, "outer_planes_before_relaxing": "Ba₂, O₂ at 0.4 Å, Ba₂O₃ at 1.2 Å, Zn₄O₂ at 2.3 Å", "on_the_relaxed_bare_face": "each element's outermost atom lies at a depth of 0.0 Å for Ba, 0.2 Å for O and 2.1 Å for Zn", "note": "The lattice lengths are the unstrained crystal's, and the bare levels the strained film's.", "hse06_gap_eV": 4.47, "r2scan_rvv10_gap_without_spin_orbit_coupling_eV": 3.44, "spin_orbit_coupling_included": true, "bare_ionisation_energy_eV": 3.55, "bare_electron_affinity_eV": -0.92}, "fit": "1 cell of Ba₂ZnO₃(010) on 3 of GeTe(11-20), with [100] along [2-201], in 77.8 Å² and 162 atoms; the film is strained by +4.1% and +2.7% in the plane and −2.1% along its normal", "values": {"valence_offset_eV": -0.29, "conduction_offset_eV": 3.58, "work_of_separation_J_per_m2": 0.36, "shortest_distance_across_A": 3.59, "interface_dipole_eV": -1.4, "alignment": "straddling (type I), with the lower conduction edge in GeTe and the higher valence edge in GeTe"}, "standard_errors": {}, "definitions": {"valence_offset_eV": "The film's valence edge less the substrate's.", "conduction_offset_eV": "The film's conduction edge less the substrate's.", "work_of_separation_J_per_m2": "The energy to part the interface into two relaxed slabs, with the film still strained.", "shortest_distance_across_A": "The shortest distance between an atom of the substrate and one of the film.", "interface_dipole_eV": "How far joining raises the film's levels against the substrate's, from where a common vacuum level puts them."}, "search": ["the learned potential PET-MAD, with D3's dispersion, relaxed 32 placings, and has a work of separation of 0.52 J/m² for this one", "GeTe ends, before relaxing and in one cell of its face, in GeTe, GeTe at 2.1 Å", "Ba₂ZnO₃ ends, before relaxing and in one cell of its face, in Ba₂, O₂ at 0.4 Å, Ba₂O₃ at 1.2 Å, Zn₄O₂ at 2.3 Å"], "other_endings": [], "bonding": "shortest distance across 3.59 Å (Ba–Te, the film's atom first); contacts within 1.17 times their covalent radii and 0.7 Å of both atoms' shortest: Ba–Te 6.4 per nm² at 3.59–4.09 Å, Ba–Ge 2.6 per nm² at 3.68–3.78 Å", "structure": {"cell_A": [[0.281, 6.002, 0.0], [-12.958, 0.0, 0.0], [0.0, 0.0, 60.48]], "symbols": "Ge Te Ge Te Ge Te Ge Te Ge Te Ge Te Ge Te Ge Te Ge Te Ge Te Ge Te Ge Te Ge Te Ge Te Ge Te Ge Te Ge Te Ge Te Ge Te Ge Te Ge Te Ge Te Ge Te Ge Te Ge Te Ge Te Ge Te Ge Te Ge Te Ge Te Ge Te Ge Te Ge Te Ba Ba O O Ba Ba O O O O Zn Zn Zn Zn O O O O Ba Ba O O Ba Ba Ba Ba O O Ba Ba O O O O Zn Zn Zn Zn O O O O Ba Ba O O Ba Ba Ba Ba O O Ba Ba O O O O Zn Zn Zn Zn O O O O Ba Ba O O Ba Ba Ba Ba O O Ba Ba O O O O Zn Zn Zn Zn O O O O Ba Ba O O Ba Ba", "substrate_atoms": 66, "positions_from_the_learned_potential_A": [[-4.62, 0.07, 8.1], [-4.53, 2.76, 7.83], [-6.56, 2.94, 9.71], [-6.56, 5.78, 9.91], [-4.41, 0.08, 12.18], [-4.5, 2.79, 12.1], [-6.36, 2.99, 14.16], [-6.51, 5.79, 14.16], [-4.06, 5.99, 16.25], [-4.49, 2.79, 16.25], [-6.36, 2.99, 18.34], [-6.51, 5.79, 18.34], [-4.06, 5.99, 20.43], [-4.49, 2.79, 20.43], [-6.36, 2.99, 22.52], [-6.51, 5.79, 22.52], [-4.44, 0.03, 24.48], [-4.54, 2.76, 24.65], [-6.53, 2.86, 26.96], [-6.55, 5.71, 26.85], [-4.3, 5.96, 28.62], [-4.49, 2.68, 28.83], [-0.3, 0.07, 8.1], [-0.21, 2.76, 7.83], [-2.24, 2.94, 9.71], [-2.24, 5.78, 9.91], [-0.09, 0.08, 12.18], [-0.18, 2.79, 12.1], [-2.04, 2.99, 14.16], [-2.19, 5.79, 14.16], [0.26, 5.99, 16.25], [-0.17, 2.79, 16.25], [-2.04, 2.99, 18.34], [-2.19, 5.79, 18.34], [0.26, 5.99, 20.43], [-0.17, 2.79, 20.43], [-2.04, 2.99, 22.52], [-2.19, 5.79, 22.52], [-0.11, 0.03, 24.48], [-0.2, 2.76, 24.61], [-2.29, 2.85, 26.8], [-2.24, 5.71, 26.76], [-0.02, 5.99, 28.52], [-0.2, 2.67, 28.62], [-8.94, 0.07, 8.1], [-8.85, 2.76, 7.83], [-10.88, 2.94, 9.71], [-10.87, 5.78, 9.91], [-8.73, 0.08, 12.18], [-8.82, 2.79, 12.1], [-10.68, 2.99, 14.16], [-10.83, 5.79, 14.16], [-8.38, 5.99, 16.25], [-8.81, 2.79, 16.25], [-10.68, 2.99, 18.34], [-10.83, 5.79, 18.34], [-8.38, 5.99, 20.43], [-8.81, 2.79, 20.43], [-10.68, 2.99, 22.52], [-10.83, 5.79, 22.52], [-8.74, 0.04, 24.49], [-8.8, 2.77, 24.6], [-10.81, 2.86, 26.82], [-10.85, 5.7, 26.79], [-8.64, 5.96, 28.65], [-8.93, 2.65, 28.86], [-7.7, 1.37, 52.65], [-4.94, 4.33, 52.65], [-4.91, 1.89, 52.36], [-7.71, 3.81, 52.36], [-2.18, 1.27, 51.7], [-10.46, 4.42, 51.69], [-10.0, 1.1, 51.55], [-2.63, 4.6, 51.56], [-12.81, 2.84, 51.2], [-6.17, 5.85, 50.58], [-5.27, 1.46, 50.49], [-7.36, 4.24, 50.49], [-0.94, 4.29, 50.54], [-11.7, 1.41, 50.54], [-12.64, 5.83, 50.47], [-6.32, 2.85, 49.44], [-9.04, 4.43, 49.46], [-3.59, 1.27, 49.46], [-3.91, 4.37, 49.28], [-8.72, 1.33, 49.28], [-1.37, 4.0, 48.56], [-11.27, 1.71, 48.56], [-11.53, 4.39, 48.24], [-1.11, 1.31, 48.24], [-7.51, 4.29, 47.24], [-5.13, 1.42, 47.24], [-4.7, 4.8, 46.87], [-7.93, 0.91, 46.87], [-2.04, 4.31, 46.08], [-10.6, 1.39, 46.08], [-9.99, 4.24, 46.04], [-2.64, 1.47, 46.04], [-12.65, 5.85, 45.95], [-6.32, 2.85, 44.97], [-5.14, 4.47, 44.98], [-7.5, 1.23, 44.97], [-1.02, 1.23, 44.91], [-11.62, 4.47, 44.91], [-12.79, 2.85, 44.91], [-6.18, 5.85, 43.93], [-9.12, 1.47, 43.84], [-3.51, 4.23, 43.85], [-4.12, 1.39, 43.81], [-8.52, 4.31, 43.81], [-1.45, 0.9, 43.02], [-11.18, 4.8, 43.01], [-11.61, 1.42, 42.65], [-1.03, 4.28, 42.65], [-7.65, 1.29, 41.7], [-4.99, 4.42, 41.7], [-4.84, 1.8, 41.33], [-7.79, 3.91, 41.32], [-2.18, 1.31, 40.54], [-10.46, 4.39, 40.54], [-10.13, 1.24, 40.5], [-2.5, 4.47, 40.5], [-12.79, 2.85, 40.41], [-6.18, 5.85, 39.43], [-5.28, 1.47, 39.43], [-7.35, 4.23, 39.43], [-0.88, 4.23, 39.37], [-11.76, 1.47, 39.36], [-12.65, 5.85, 39.37], [-6.32, 2.85, 38.39], [-8.98, 4.47, 38.3], [-3.65, 1.23, 38.3], [-3.98, 4.39, 38.26], [-8.66, 1.31, 38.27], [-1.31, 3.91, 37.47], [-11.32, 1.8, 37.47], [-11.47, 4.42, 37.1], [-1.17, 1.28, 37.1], [-7.44, 4.35, 36.05], [-5.15, 1.4, 35.95], [-4.63, 4.63, 35.82], [-7.97, 1.09, 35.78], [-2.1, 4.32, 35.03], [-10.52, 1.36, 35.02], [-9.95, 4.29, 34.9], [-2.65, 1.48, 34.91], [-12.66, 5.84, 34.98], [-6.59, 3.25, 33.79], [-5.07, 4.53, 33.8], [-7.51, 1.44, 33.79], [-0.98, 1.23, 33.9], [-11.64, 4.47, 33.9], [-12.76, 2.83, 33.82], [-5.97, 0.33, 33.45], [-9.21, 1.57, 32.79], [-3.39, 4.11, 32.81], [-3.94, 1.55, 32.46], [-8.69, 4.23, 32.51], [-1.33, 0.83, 32.03], [-11.3, 4.9, 32.04], [-11.58, 1.36, 31.63], [-1.06, 4.38, 31.65]], "relaxed_positions_A": [[-4.62, 0.07, 8.1], [-4.53, 2.76, 7.83], [-6.56, 2.94, 9.71], [-6.56, 5.78, 9.91], [-4.41, 0.08, 12.18], [-4.5, 2.79, 12.1], [-6.36, 2.99, 14.16], [-6.51, 5.79, 14.16], [-4.06, 5.99, 16.25], [-4.49, 2.79, 16.25], [-6.36, 2.99, 18.34], [-6.51, 5.79, 18.34], [-4.06, 5.99, 20.43], [-4.49, 2.79, 20.43], [-6.36, 2.99, 22.52], [-6.51, 5.79, 22.52], [-4.44, 0.04, 24.48], [-4.54, 2.76, 24.63], [-6.56, 2.89, 26.92], [-6.57, 5.74, 26.8], [-4.32, 6.03, 28.61], [-4.54, 2.71, 28.81], [-0.3, 0.07, 8.1], [-0.21, 2.76, 7.83], [-2.24, 2.94, 9.71], [-2.24, 5.78, 9.91], [-0.09, 0.08, 12.18], [-0.18, 2.79, 12.1], [-2.04, 2.99, 14.16], [-2.19, 5.79, 14.16], [0.26, 5.99, 16.25], [-0.17, 2.79, 16.25], [-2.04, 2.99, 18.34], [-2.19, 5.79, 18.34], [0.26, 5.99, 20.43], [-0.17, 2.79, 20.43], [-2.04, 2.99, 22.52], [-2.19, 5.79, 22.52], [-0.1, 0.04, 24.49], [-0.2, 2.76, 24.6], [-2.3, 2.91, 26.8], [-2.27, 5.75, 26.74], [-0.04, 6.04, 28.55], [-0.22, 2.7, 28.61], [-8.94, 0.07, 8.1], [-8.85, 2.76, 7.83], [-10.88, 2.94, 9.71], [-10.87, 5.78, 9.91], [-8.73, 0.08, 12.18], [-8.82, 2.79, 12.1], [-10.68, 2.99, 14.16], [-10.83, 5.79, 14.16], [-8.38, 5.99, 16.25], [-8.81, 2.79, 16.25], [-10.68, 2.99, 18.34], [-10.83, 5.79, 18.34], [-8.38, 5.99, 20.43], [-8.81, 2.79, 20.43], [-10.68, 2.99, 22.52], [-10.83, 5.79, 22.52], [-8.73, 0.04, 24.5], [-8.8, 2.76, 24.59], [-10.82, 2.9, 26.83], [-10.87, 5.74, 26.77], [-8.66, 6.02, 28.63], [-8.91, 2.68, 28.82], [-7.7, 1.37, 52.61], [-4.94, 4.33, 52.61], [-4.91, 1.89, 52.33], [-7.71, 3.81, 52.33], [-2.18, 1.27, 51.66], [-10.46, 4.42, 51.65], [-10.0, 1.1, 51.52], [-2.63, 4.6, 51.52], [-12.81, 2.84, 51.17], [-6.18, 5.85, 50.54], [-5.27, 1.46, 50.45], [-7.36, 4.24, 50.45], [-0.94, 4.29, 50.5], [-11.7, 1.41, 50.5], [-12.64, 5.84, 50.43], [-6.32, 2.85, 49.41], [-9.04, 4.43, 49.43], [-3.59, 1.27, 49.43], [-3.91, 4.37, 49.25], [-8.72, 1.33, 49.25], [-1.37, 4.0, 48.52], [-11.27, 1.71, 48.52], [-11.53, 4.39, 48.2], [-1.11, 1.31, 48.21], [-7.51, 4.29, 47.2], [-5.13, 1.42, 47.2], [-4.7, 4.8, 46.83], [-7.93, 0.91, 46.83], [-2.04, 4.31, 46.04], [-10.6, 1.39, 46.04], [-9.99, 4.24, 46.0], [-2.64, 1.47, 46.0], [-12.66, 5.85, 45.92], [-6.32, 2.85, 44.94], [-5.14, 4.47, 44.94], [-7.5, 1.23, 44.94], [-1.02, 1.23, 44.87], [-11.62, 4.47, 44.87], [-12.8, 2.85, 44.87], [-6.18, 5.85, 43.89], [-9.12, 1.47, 43.81], [-3.52, 4.23, 43.81], [-4.12, 1.39, 43.77], [-8.52, 4.31, 43.77], [-1.45, 0.91, 42.98], [-11.19, 4.8, 42.98], [-11.61, 1.42, 42.61], [-1.03, 4.28, 42.61], [-7.65, 1.29, 41.66], [-4.99, 4.42, 41.66], [-4.84, 1.8, 41.29], [-7.79, 3.91, 41.29], [-2.18, 1.31, 40.5], [-10.46, 4.39, 40.5], [-10.14, 1.24, 40.46], [-2.5, 4.47, 40.46], [-12.8, 2.85, 40.37], [-6.18, 5.85, 39.39], [-5.28, 1.47, 39.4], [-7.36, 4.23, 39.4], [-0.88, 4.23, 39.33], [-11.76, 1.47, 39.33], [-12.66, 5.85, 39.33], [-6.32, 2.85, 38.35], [-8.98, 4.47, 38.26], [-3.66, 1.23, 38.27], [-3.98, 4.39, 38.23], [-8.66, 1.31, 38.23], [-1.31, 3.91, 37.44], [-11.33, 1.8, 37.44], [-11.47, 4.42, 37.07], [-1.17, 1.28, 37.07], [-7.45, 4.34, 36.06], [-5.15, 1.4, 35.97], [-4.62, 4.63, 35.76], [-7.97, 1.08, 35.73], [-2.09, 4.31, 35.01], [-10.52, 1.38, 35.0], [-9.94, 4.29, 34.83], [-2.66, 1.49, 34.84], [-12.66, 5.85, 34.89], [-6.57, 3.22, 33.78], [-5.07, 4.51, 33.77], [-7.52, 1.43, 33.76], [-0.99, 1.24, 33.83], [-11.62, 4.48, 33.84], [-12.75, 2.84, 33.73], [-6.0, 0.3, 33.4], [-9.2, 1.58, 32.74], [-3.41, 4.13, 32.76], [-3.93, 1.54, 32.48], [-8.68, 4.25, 32.52], [-1.33, 0.85, 31.94], [-11.29, 4.89, 31.96], [-11.57, 1.37, 31.65], [-1.03, 4.38, 31.68]], "largest_force_eV_per_A": 0.048}, "notes_on_the_results": {"warnings": ["The slab of Ba₂ZnO₃ carries a field, by which its levels are put 0.18 eV higher at the interface than in its middle. The values are less sure for that.", "In the slab of Ba₂ZnO₃, the elements' potentials have shifted from the bulk's by amounts that differ by 0.34 eV, and their mean places its edges.", "The comparison with measurements had no search of the whole zone, and took every spin–orbit shift from r²SCAN, so it doesn't test how the edges of GeTe are found here."]}, "run_times": ["structure search with the learned potential PET-MAD and D3 (162 atoms): 254 s on 16 vCPUs (AMD EPYC).", "r²SCAN+rVV10 potentials and edges of a bulk crystal in our DFT code, 2 runs (2 to 24 atoms): 11 to 14 s each on 16 vCPUs (AMD EPYC).", "HSE06 band edges of a bulk crystal in our DFT code (2 atoms): 11 s on 16 vCPUs (AMD EPYC).", "HSE06 band edges of a bulk crystal in our DFT code (24 atoms): 9 s on 60 vCPUs (AMD EPYC).", "r²SCAN+rVV10 relaxation of a slab in our DFT code, 3 runs (66 to 162 atoms): 136 to 1,852 s each on 16 vCPUs (Intel Xeon).", "r²SCAN+rVV10 single point of a slab in our DFT code, 3 runs (66 to 162 atoms): 45 to 1,111 s each on 16 vCPUs (AMD EPYC, Intel Xeon).", "HSE06 band edges of GeTe, at listed points and over the zone, in our DFT code (2 atoms): 11 s on 16 vCPUs (AMD EPYC).", "HSE06 band edges of GeTe over the zone, without and with spin–orbit coupling, each started from r²SCAN, in our DFT code (2 atoms): 110 s on 16 vCPUs (Intel Xeon).", "HSE06 band edges of Ba₂ZnO₃, at listed points and over the zone, in our DFT code (24 atoms): 32 s on 16 vCPUs (Intel Xeon)."]}